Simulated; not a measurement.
{"formula": "La2P3N7", "space_group": "C2/c", "property": "lattice thermal conductivity", "of": {"temperature_K": 600}, "method": {"name": "the phonons' Boltzmann equation with three-phonon, four-phonon and isotope scattering, and wave-like tunnelling between branches, on forces from r²SCAN", "program": "The DFT code, phono3py 4.13 and FourPhonon 1.3, with our own scripts for the force constants", "known_error": "In our test of r²SCAN near 300 K on 44 crystals that are bonded in three dimensions, it lay typically 13% above single crystals' measured values and 50% above polycrystals', and one in ten was off by a factor of 2."}, "notes": ["The crystal is taken as perfectly ordered, and any mixing of its elements on one kind of site, as in a solid solution, would usually lower the conductivity, and greatly if their masses differ widely.", "The conductivity is a mean over directions, for the perfect lattice as it is at 0 K, whether or not that survives to this temperature.", "The force constants were fitted to the forces in 70 randomly displaced supercells, with Born charges found by perturbation theory with r²SCAN.", "The strongest bonds set the cubic forces' share, which says little of a loosely held atom.", "The carriers' medians are weighted by the heat that each mode carries, and that of the free path needn't be the product of the other two. These medians follow whichever modes still carry the heat, so more scattering can raise them.", "Branches are counted from the lowest at each wavevector.", "The phonons' mesh has 250 wavevectors, and a listed mode's share of the heat is that of all its equivalent wavevectors together. The modes nearest Γ also stand for the longer waves that the mesh misses, so their shares, and those of the lowest frequencies, depend on the mesh.", "Tunnelling between branches is in the conductivity, and is left out of the shares of the heat and of the medians.", "Wavevectors q are in the reciprocal axes of the conventional cell.", "The remaining notes are on the crystal's structure and ground state.", "The gap in r²SCAN is typically 20 to 30% too narrow, by our tests."], "values": {"conductivity_W_per_m_K": 7.8, "conductivity_by_axis_W_per_m_K": {"a": 8.1, "b": 6.9, "c": 8.8}, "principal_conductivities_W_per_m_K": [6.9, 7.7, 8.8], "isotopically_pure_conductivity_W_per_m_K": 7.8, "conductivity_in_100_nm_grains_W_per_m_K": 5.1, "conductivity_by_axis_within_one_100_nm_grain_W_per_m_K": {"a": 6.0, "b": 3.2, "c": 6.5}, "frequency_below_which_heat_is_carried_in_100_nm_grains_cm-1": {"50%": 98, "90%": 528}, "percent_of_heat_by_the_lowest_three_branches_in_100_nm_grains": 53, "lattice_thermal_diffusivity_mm2_per_s": 2.7, "isochoric_heat_capacity_MJ_per_m3_K": 2.86, "heat_carriers": {"median_free_path_nm": 54, "median_speed_km_per_s": 3.7, "median_lifetime_ps": 11, "percent_of_heat_capacity_that_carries_half_the_heat": 0.48}, "frequency_below_which_heat_is_carried_cm-1": {"50%": 76, "90%": 468}, "percent_of_heat_by_frequency_cm-1": {"0 to 100": 68, "100 to 200": 10, "200 to 300": 6, "300 to 400": 3, "400 to 500": 5, "500 to 600": 4, "over 600": 4}, "percent_of_heat_by_branch": {"1": 20, "2": 24, "3": 26, "4": 1, "5": 1, "6": 0, "7 to 72": 28}, "modes_that_carry_the_most_heat": [{"branch": 3, "at": "q = (0, 1/5, 0)", "equivalent_wavevectors": 2, "frequency_cm-1": 46, "speed_km_per_s": 7.1, "lifetime_ps": 89, "percent_of_heat": 9.3}, {"branch": 2, "at": "q = (1/5, 1/5, 0)", "equivalent_wavevectors": 4, "frequency_cm-1": 49, "speed_km_per_s": 4.4, "lifetime_ps": 30, "percent_of_heat": 2.9}, {"branch": 2, "at": "q = (0, 1/5, 1/5)", "equivalent_wavevectors": 4, "frequency_cm-1": 50, "speed_km_per_s": 4.4, "lifetime_ps": 28, "percent_of_heat": 2.8}, {"branch": 3, "at": "q = (0, 0, 1/5)", "equivalent_wavevectors": 2, "frequency_cm-1": 72, "speed_km_per_s": 6.9, "lifetime_ps": 16, "percent_of_heat": 2.3}, {"branch": 3, "at": "q = (1/5, 0, 0)", "equivalent_wavevectors": 2, "frequency_cm-1": 73, "speed_km_per_s": 6.8, "lifetime_ps": 16, "percent_of_heat": 2.3}, {"branch": 3, "at": "q = (0, 1/5, 1/5)", "equivalent_wavevectors": 4, "frequency_cm-1": 79, "speed_km_per_s": 6.2, "lifetime_ps": 11, "percent_of_heat": 2.2}, {"branch": 1, "at": "q = (1/5, 1/5, −1/5)", "equivalent_wavevectors": 4, "frequency_cm-1": 53, "speed_km_per_s": 4.2, "lifetime_ps": 23, "percent_of_heat": 2.1}, {"branch": 3, "at": "q = (1/5, 1/5, 0)", "equivalent_wavevectors": 4, "frequency_cm-1": 78, "speed_km_per_s": 6.2, "lifetime_ps": 11, "percent_of_heat": 2.1}], "heat_capacity_weighted_anharmonic_linewidth_percent_of_frequency": 1.8, "cubic_forces_at_classical_thermal_displacements_percent_of_harmonic": 17, "four_phonon_percent_of_heat_carrying_phonons_scattering": 5, "tunnelling_percent_of_conductivity": 9}, "structure": {"cell": {"a": 7.851, "b": 10.39, "c": 7.82, "beta": 111.1}, "sites": [["La", "8f", 0.2264, 0.042, 0.4787], ["P", "4e", 0, 0.7436, 0.25], ["P", "8f", 0.1145, 0.273, 0.1338], ["N", "4e", 0, 0.3445, 0.25], ["N", "8f", 0.0293, 0.3472, 0.9303], ["N", "8f", 0.107, 0.1212, 0.1336], ["N", "8f", 0.177, 0.163, 0.7713]], "relaxed_in": "r²SCAN", "starting_structure": "a guess, made by putting other elements into another crystal's structure, and relaxing or resizing it with learned potentials"}, "ground_state": {"method": "r²SCAN", "program": "dft", "energy_above_hull_meV_per_atom": 0, "magnetic_order": "none"}, "notes_on_the_results": {"notes": ["The direction of the lowest principal value lies along b.", "The conductivity would be 5% higher without four-phonon scattering, and unchanged in the relaxation-time approximation.", "Our own correction for the longest sound waves, which phono3py's mesh samples poorly, gives 15% of the conductivity.", "The grains' walls are taken to scatter every phonon. The conductivity in grains includes 0.69 W/(m K) of tunnelling, which was calculated again with the walls' scattering added to the modes' widths. The values by axis within one grain include tunnelling.", "Tunnelling isn't calculated again for the mean values without four-phonon scattering and with one isotope of each element, but is held at 0.69 W/(m K).", "By the fitted force constants, the lowest optical mode at Γ is 107 cm⁻¹, moving the atoms mostly along c, with 99% of its kinetic energy on La; and the lowest mode of the waves that double the cell, at q = (0, 0, 1/2), is 81 cm⁻¹, moving the atoms mostly along a, with 81% of its kinetic energy on La and 10% on N. A mode can be low because its atoms are heavy, so these shares needn't show which atom is held most loosely.", "A separate calculation of its harmonic spectrum, by frozen waves, found no imaginary mode at its own wavevectors."]}, "run_times": {"this_property": ["Drawing of randomly displaced supercells: 3 s on 4 vCPUs (AMD EPYC).", "r²SCAN single point, 74 runs: from 5 s (72 atoms, 4 k-points) to 33 s (120 atoms, 2×2×2 k-mesh) on 16 vCPUs (AMD EPYC), summing to 17 min.", "r²SCAN DFPT permittivity and Born charges with their ground state (24 atoms, 36 k-points, further k-points of its own for the field's response): 21 s on 16 vCPUs (AMD EPYC).", "phono3py and FourPhonon, phonon Boltzmann transport with three-phonon scattering and randomly sampled four-phonon processes, after a fit of force constants to given forces (24 atoms, 250 three-phonon q-points): 9.4 min on 16 vCPUs (AMD EPYC).", "Together these used 7.2 vCPU-hours."]}}